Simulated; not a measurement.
{"series": "Core-level shifts of Ga in monoclinic ZrO₂", "what_changes": "its site, its partner and the charge", "about": "These values are gathered from the members' own records, and the series may have further members that aren't given here. A pair of members is compared in the methods that have both. The methods disagree on it if two put it in opposite orders, each by more than any stated margin, and it's otherwise too close to tell if one is within that margin. Signs are counted likewise. A percentage is null where the mean size is within the margin. Agreement between methods doesn't show that they're right.", "quantities": [{"quantity": "its Ga 2p shift, against the line of Ga_Zr(-1) in the same crystal, in eV", "methods_and_checks": ["Each is a ΔSCF shift in VASP, with a whole core hole, on r²SCAN's structure in a cell of 144 sites, and is positive for a higher binding energy. A small v is a vacancy. This method missed its lab check: r²SCAN's shifts of hosts' atoms were a mean 56% off those measured for the same bonds at surfaces, at interfaces and in films, mostly too large at charged defects and too small at neutral ones, and its shifts of guests were 89% off. That of Si–H in silicon had the wrong sign, and no metal's line was checked."], "members": [{"member": "Al_Zr–Ga_Zr(-2)", "note": "The Ga has 5 O at 1.92 to 2.06 Å.", "r²SCAN": -0.12, "HSE06": -0.13, "PBEsol": -0.11}, {"member": "Al_Zr–Ga_Zr(0)", "note": "The Ga has 5 O at 1.87 to 2.31 Å.", "r²SCAN": 0.36, "HSE06": 0.36, "PBEsol": 0.38}, {"member": "C_O–Ga_Zr(+1)", "note": "The Ga has 1 C at 1.89 Å and 4 O at 1.93 to 2.04 Å. The empty site of O is of kind 2 of 2, which has 3 Zr at 2.05 to 2.16 Å in the perfect crystal.", "r²SCAN": -0.31, "HSE06": -0.34, "PBEsol": -0.24}, {"member": "C_O–Ga_Zr(+3)", "note": "The Ga has 1 C at 1.92 Å and 4 O at 1.92 to 2.00 Å. The empty site of O is of kind 2 of 2, which has 3 Zr at 2.05 to 2.16 Å in the perfect crystal.", "r²SCAN": 0.56, "HSE06": 0.59, "PBEsol": 0.57}, {"member": "C_O–Ga_Zr(-3)", "note": "The Ga has 3 O at 1.90 to 2.06 Å and 1 C at 1.95 Å. The site of O that holds C is of kind 1 of 2, which has 4 Zr at 2.15 to 2.27 Å in the perfect crystal.", "r²SCAN": -1.11, "HSE06": -1.2, "PBEsol": -1.01}, {"member": "Cl_O–Ga_Zr(-2)", "note": "The Ga has 3 O at 1.89 to 2.24 Å, 1 Cl at 2.54 Å and 1 Zr at 2.87 Å. The empty site of O is of kind 2 of 2, which has 3 Zr at 2.05 to 2.16 Å in the perfect crystal.", "r²SCAN": -1.14, "HSE06": -1.21, "PBEsol": -1.01}, {"member": "Cl_O–Ga_Zr(0)", "note": "The Ga has 5 O at 1.89 to 2.10 Å and 1 Cl at 2.31 Å. The site of O that holds Cl is of kind 2 of 2, which has 3 Zr at 2.05 to 2.16 Å in the perfect crystal.", "r²SCAN": 0.24, "HSE06": 0.24, "PBEsol": 0.25}, {"member": "F_O–Ga_Zr(-2)", "note": "The Ga has 5 O at 2.05 to 2.62 Å and 1 F at 2.34 Å. The site of O that holds F is of kind 2 of 2, which has 3 Zr at 2.05 to 2.16 Å in the perfect crystal.", "r²SCAN": -2.16, "HSE06": -2.39, "PBEsol": -1.95}, {"member": "F_O–Ga_Zr(0)", "note": "The Ga has 5 O at 1.91 to 2.06 Å and 1 F at 2.32 Å. The site of O that holds F is of kind 2 of 2, which has 3 Zr at 2.05 to 2.16 Å in the perfect crystal.", "r²SCAN": 0.39, "HSE06": 0.41, "PBEsol": 0.37}, {"member": "Ga_Zr–F_i(-2)", "note": "The Ga has 5 O at 1.91 to 2.30 Å. The empty site of O is of kind 2 of 2, which has 3 Zr at 2.05 to 2.16 Å in the perfect crystal.", "r²SCAN": 0.03, "HSE06": 0.02, "PBEsol": 0.05}, {"member": "Ga_Zr–F_i(0)", "note": "The Ga has 5 O at 1.91 to 2.34 Å. The site of O that holds F is of kind 2 of 2, which has 3 Zr at 2.05 to 2.16 Å in the perfect crystal.", "r²SCAN": 0.36, "HSE06": 0.36, "PBEsol": 0.36}, {"member": "Ga_Zr–Ga_Zr(-2), its first Ga", "note": "The Ga has 5 O at 1.92 to 2.06 Å.", "r²SCAN": -0.11, "HSE06": -0.12, "PBEsol": -0.1}, {"member": "Ga_Zr–Ga_Zr(-2), its second Ga", "note": "The Ga has 6 O at 1.94 to 2.32 Å.", "r²SCAN": -0.3, "HSE06": -0.32, "PBEsol": -0.28}, {"member": "Ga_Zr–Ga_Zr(0), its first Ga", "note": "The Ga has 5 O at 1.88 to 2.35 Å.", "r²SCAN": 0.45, "HSE06": 0.46, "PBEsol": 0.46}, {"member": "Ga_Zr–Ga_Zr(0), its second Ga", "note": "The Ga has 6 O at 1.88 to 2.40 Å.", "r²SCAN": -0.01, "HSE06": -0.01, "PBEsol": 0.01}, {"member": "Ga_Zr–Ge_Zr(-1)", "note": "The Ga has 5 O at 1.92 to 2.07 Å.", "r²SCAN": 0.01, "HSE06": 0.01, "PBEsol": 0.03}, {"member": "Ga_Zr–Ge_Zr(-3)", "note": "The Ga has 6 O at 1.93 to 2.31 Å.", "r²SCAN": -0.46, "HSE06": -0.48, "PBEsol": -0.43}, {"member": "Ga_Zr–Hf_Zr(-1)", "note": "The Ga has 6 O at 1.92 to 2.24 Å.", "r²SCAN": 0.01, "HSE06": 0.01, "PBEsol": 0.01}, {"member": "Ga_Zr–La_Zr(-2)", "note": "The Ga has 6 O at 1.89 to 2.18 Å.", "r²SCAN": -0.31, "HSE06": -0.32, "PBEsol": -0.29}, {"member": "Ga_Zr–N_O(+2)", "note": "The Ga has 4 O at 1.89 to 1.99 Å and 1 N at 1.91 Å. The empty site of O is of kind 2 of 2, which has 3 Zr at 2.05 to 2.16 Å in the perfect crystal.", "r²SCAN": 0.47, "HSE06": 0.48, "PBEsol": 0.5}, {"member": "Ga_Zr–Nb_Zr(0)", "note": "The Ga has 6 O at 1.92 to 2.21 Å.", "r²SCAN": 0.13, "HSE06": 0.13, "PBEsol": 0.13}, {"member": "Ga_Zr–Si_Zr(-1)", "note": "The Ga has 6 O at 1.92 to 2.09 Å.", "r²SCAN": -0.08, "HSE06": -0.08, "PBEsol": -0.07}, {"member": "Ga_Zr–Sr_Zr(-3)", "note": "The Ga has 6 O at 1.87 to 2.24 Å.", "r²SCAN": -0.51, "HSE06": -0.53, "PBEsol": -0.47}, {"member": "Ga_Zr–Ta_Zr(0)", "note": "The Ga has 6 O at 1.92 to 2.22 Å.", "r²SCAN": 0.14, "HSE06": 0.15, "PBEsol": 0.14}, {"member": "Ga_Zr–Ti_Zr(-1)", "note": "The Ga has 6 O at 1.93 to 2.47 Å.", "r²SCAN": 0.02, "HSE06": 0.02, "PBEsol": 0.03}, {"member": "Ga_Zr–Y_Zr(-2)", "note": "The Ga has 6 O at 1.91 to 2.18 Å.", "r²SCAN": -0.27, "HSE06": -0.28, "PBEsol": -0.25}, {"member": "Ga_Zr–v_O(+1)", "note": "The Ga has 5 O at 1.92 to 2.27 Å. The empty site of O is of kind 2 of 2, which has 3 Zr at 2.05 to 2.16 Å in the perfect crystal.", "r²SCAN": 0.51, "HSE06": 0.53, "PBEsol": 0.52}, {"member": "Ga_Zr–v_O(-1)", "note": "The Ga has 3 O at 1.95 to 2.38 Å. The empty site of O is of kind 2 of 2, which has 3 Zr at 2.05 to 2.16 Å in the perfect crystal.", "r²SCAN": -0.3, "HSE06": -0.31, "PBEsol": -0.23}, {"member": "Ga_Zr–v_O(-3)", "note": "The Ga has 2 O at 1.89 to 2.46 Å and 1 Zr at 2.75 Å. The empty site of O is of kind 2 of 2, which has 3 Zr at 2.05 to 2.16 Å in the perfect crystal.", "r²SCAN": -1.43, "HSE06": -1.52, "PBEsol": -1.2}], "agreement": {"margin": 0.1, "all methods": {"on_each_member's_sign": {"agree": 22, "disagree": 0, "too_close_to_tell": 7}, "on_each_pair's_order": {"agree": 357, "disagree": 0, "too_close_to_tell": 49}}, "HSE06 against r²SCAN": {"on_each_member's_sign": {"agree": 23, "disagree": 0, "too_close_to_tell": 6}, "on_each_pair's_order": {"agree": 360, "disagree": 0, "too_close_to_tell": 46}, "mean_difference": -0.0183, "mean_absolute_difference_as_percent_of_the_mean_size": 5.9, "mean_absolute_difference_in_changes_between_members_as_percent_of_their_mean_size": 6.4}, "PBEsol against r²SCAN": {"on_each_member's_sign": {"agree": 22, "disagree": 0, "too_close_to_tell": 7}, "on_each_pair's_order": {"agree": 358, "disagree": 0, "too_close_to_tell": 48}, "mean_difference": 0.0383, "mean_absolute_difference_as_percent_of_the_mean_size": 9.3, "mean_absolute_difference_in_changes_between_members_as_percent_of_their_mean_size": 8.2}}}]}